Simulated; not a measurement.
{"material": "Pm-3m ScAl₃(110) on F-43m GaAs(110)", "family": "metals on semiconductors and insulators", "design": {"substrate": "GaAs", "film": "ScAl3", "fit": 1}, "method": "One abrupt interface between two stoichiometric slabs in vacuum, at 0 K, with the film strained to the substrate. Indices are on the axes of each space group's standard setting. Each crystal was relaxed beforehand in r²SCAN+rVV10 in VASP. The learned potential PET-MAD ranked its faces and endings, and with D3 chose the arrangement, and but for magnetic metals and some other magnets set the film's thinning and inner displacements and each slab's far face, which DFT holds as they are. r²SCAN+rVV10 in our DFT code (PAW, 480 eV, dipole correction) relaxed up to 6 Å on each side of the interface, and the same atoms of each slab alone, for up to three pairs of endings. The values are those of the pair with the highest work of separation less the cost of its two cuts, which is the potential's less what the bare slabs gain in DFT. Band edges are those of the unstrained bulk crystals in HSE06, plus any spin–orbit shift from r²SCAN in VASP, lined up by the atoms' potentials in each slab's middle, and followed to the interface along any field there.", "check_against_measurements": {"summary": "The barriers were compared with published measurements on 249 pairs, whatever face was measured and with a pair's two barriers related by its measured gap, and were 0.45 eV off for electrons and 0.53 for holes (root mean square), with the largest misses on wide gaps. Their differences between two substrates under one metal beat predicting none, though for electrons only narrowly without the gaps of over 5 eV, but those between two metals on one substrate didn't: they were 0.44 eV off against 0.38, though 70% of those measured at 0.2 eV or more had the right sign. The works were compared with those of 62 pairs, mostly from liquid drops on ceramics or glass and then raised by 28% (the median by which the solid metals' calculated surface energies exceed their liquids' measured surface tensions), and were 0.76 J/m² too high on average, most of all on nitrides, SiC and diamond, and their differences were worse than predicting none (1.04 against 0.54 J/m²). The dipole is unchecked. Where two metals' barriers were calculated to differ by 0.65 eV or more, the measured difference was typically a third of that, so a ranking of metals is the calculation's, and may not hold in real contacts. The 25 electron barriers that were calculated at 0.6 eV or less, with 1.5 eV or more for holes, were 0.5 eV too low on average. About a fifth of the library was added after this comparison: most of its magnets, ordered alloys and semimetals, every crystal of over 24 atoms, and those with Pr, Nd or a noble gas. Eleven electron barriers with those metals, seven of them Cr's, were then 0.77 eV off, or 0.43 without Cr on BN, which was 2.2 eV too low. Three more were stopped unfinished.", "properties": {"electron barrier": {"bar": "missed, with an error in a change of substrate of 0.63 eV, against a bar of 0.40 and 1.31 for predicting no change", "least_change_taken_as_resolved": "0.65 eV"}, "hole barrier": {"bar": "missed, with an error in a change of substrate of 0.80 eV, against a bar of 0.40 and 1.71 for predicting no change", "least_change_taken_as_resolved": "0.8 eV"}}, "failed": {"a barrier's change between two metals on one substrate": "an error of 0.44 eV, against a bar of 0.40 and 0.38 for predicting no change", "work of separation": "an error in a change of 1.04 J/m², against a bar of 0.45 and 0.54 for predicting no change"}}, "known_limit": "Against measurements of liquid metals on crystals with a gap, this method's works of separation did worse than predicting no change. They are those of ideal, clean faces, and can be many times the measured ones, above all on diamond, SiC and nitrides. Our DFT code often warns that a k-mesh, which is shifted off Γ, lacks the crystal's symmetry. For 107 bulk crystals with that warning, the HSE06 gaps were within 0.1 eV of VASP's. Its effect on the slabs is untested.", "warnings": ["Nothing tests how far the two crystals would react in time, or whether this interface could be grown. Other faces, endings or oxygen contents can give very different values."], "substrate": {"formula": "GaAs", "space_group": "F-43m", "lattice_lengths_A": [5.65, 5.65, 5.65], "face": "(110)", "cells_in_the_ending": 1, "outer_planes_before_relaxing": "GaAs, GaAs at 2.0 Å", "on_the_relaxed_bare_face": "each element's outermost atom lies at a depth of 0.0 Å for As and 0.7 Å for Ga", "hse06_gap_eV": 1.31, "r2scan_rvv10_gap_without_spin_orbit_coupling_eV": 1.02, "spin_orbit_coupling_included": true, "bare_ionisation_energy_eV": 5.17, "bare_electron_affinity_eV": 3.86}, "film": {"formula": "ScAl3", "space_group": "Pm-3m", "lattice_lengths_A": [4.079, 4.079, 4.079], "face": "(110)", "cells_in_the_ending": 1, "outer_planes_before_relaxing": "ScAl, Al₂ at 1.4 Å, ScAl at 2.9 Å", "on_the_relaxed_bare_face": "each element's outermost atom lies at a depth of 0.0 Å for Sc and 0.0 Å for Al", "note": "The lattice lengths are the unstrained crystal's, and the bare levels the strained film's.", "bare_work_function_eV": 3.5}, "fit": "1 cell of ScAl₃(110) on 1 of GaAs(110), with [001] along [1-10], in 22.6 Å² and 40 atoms; the film is strained by −2.1% and −2.1% in the plane and +1.3% along its normal", "values": {"electron_barrier_eV": 0.95, "hole_barrier_eV": 0.36, "work_of_separation_J_per_m2": 1.82, "shortest_distance_across_A": 2.55, "interface_dipole_eV": -1.31}, "standard_errors": {}, "definitions": {"electron_barrier_eV": "The substrate's conduction edge less the Fermi level.", "hole_barrier_eV": "The Fermi level less the substrate's valence edge.", "work_of_separation_J_per_m2": "The energy to part the interface into two relaxed slabs, with the film still strained.", "shortest_distance_across_A": "The shortest distance between an atom of the substrate and one of the film.", "interface_dipole_eV": "How far joining raises the film's levels against the substrate's, from where a common vacuum level puts them."}, "search": ["the learned potential PET-MAD, with D3's dispersion, relaxed 32 placings of 2 pairs of endings, and has a work of separation of 1.98 J/m² for this one", "GaAs ends, before relaxing and in one cell of its face, in GaAs, GaAs at 2.0 Å", "ScAl₃ ends, before relaxing and in one cell of its face, in ScAl, Al₂ at 1.4 Å, ScAl at 2.9 Å"], "other_endings": ["in the same DFT with ScAl₃ ending in Al₂, ScAl at 1.4 Å, Al₂ at 2.9 Å, which ranks 0.54 J/m² behind: electron barrier 0.45 eV, hole barrier 0.86 eV, dipole −0.21 eV and work of separation 1.28 J/m², with a bare work function of 4.10 eV for ScAl₃ and Al–As nearest across (its joined cell's furthest atom, of Ga, moved 0.32 Å)"], "bonding": "shortest distance across 2.55 Å (Al–Ga, the film's atom first); contacts within 1.17 times their covalent radii and 0.7 Å of both atoms' shortest: Al–Ga 4.4 per nm² at 2.55 Å, Sc–As 8.9 per nm² at 2.87 Å, Sc–Ga 4.4 per nm² at 2.89 Å", "structure": {"cell_A": [[3.995, 0.0, 0.0], [0.0, 5.65, 0.0], [0.0, 0.0, 48.0]], "symbols": "Ga As Ga As Ga As Ga As Ga As Ga As Ga As Ga As Ga As Ga As Ga As Ga As Al Al Sc Al Al Al Sc Al Al Al Sc Al Al Al Sc Al", "substrate_atoms": 24, "positions_from_the_learned_potential_A": [[1.99, 2.42, 7.36], [3.99, 1.23, 6.69], [3.99, 0.01, 8.85], [1.99, 4.25, 8.95], [2.0, 2.81, 10.94], [3.99, 1.39, 10.91], [0.0, 0.0, 12.93], [2.0, 4.24, 12.93], [2.0, 2.82, 14.92], [0.0, 1.41, 14.92], [0.0, 0.0, 16.92], [2.0, 4.24, 16.92], [2.0, 2.82, 18.92], [0.0, 1.41, 18.92], [0.0, 0.0, 20.92], [2.0, 4.24, 20.92], [2.0, 2.82, 22.91], [0.0, 1.41, 22.91], [0.0, 5.64, 24.9], [2.0, 4.23, 24.91], [2.0, 2.85, 26.92], [0.0, 1.43, 26.88], [0.0, 0.1, 28.88], [2.0, 4.16, 28.97], [2.0, 2.39, 41.31], [2.0, 5.1, 41.3], [3.99, 0.93, 39.83], [0.0, 3.75, 40.05], [2.0, 5.14, 38.44], [2.0, 2.36, 38.44], [0.0, 3.75, 36.96], [0.0, 0.92, 36.96], [2.0, 2.36, 35.48], [2.0, 5.15, 35.48], [0.0, 0.92, 34.1], [3.99, 3.75, 34.02], [2.0, 5.16, 32.6], [2.0, 2.37, 32.55], [3.99, 3.81, 30.96], [3.99, 0.98, 31.25]], "relaxed_positions_A": [[1.99, 2.42, 7.36], [3.99, 1.23, 6.69], [3.99, 0.01, 8.85], [1.99, 4.25, 8.95], [2.0, 2.81, 10.94], [3.99, 1.39, 10.91], [0.0, 0.0, 12.93], [2.0, 4.24, 12.93], [2.0, 2.82, 14.92], [0.0, 1.41, 14.92], [0.0, 0.0, 16.92], [2.0, 4.24, 16.92], [2.0, 2.82, 18.92], [0.0, 1.41, 18.92], [0.0, 0.0, 20.92], [2.0, 4.24, 20.92], [2.0, 2.82, 22.91], [0.0, 1.41, 22.91], [0.0, 5.64, 24.9], [2.0, 4.24, 24.91], [2.0, 2.86, 26.93], [0.0, 1.45, 26.87], [0.0, 0.13, 28.89], [2.0, 4.2, 28.95], [2.0, 2.38, 41.36], [2.0, 5.1, 41.36], [3.99, 0.92, 39.88], [0.0, 3.74, 40.1], [2.0, 5.14, 38.49], [2.0, 2.35, 38.49], [0.0, 3.74, 37.02], [0.0, 0.92, 37.01], [2.0, 2.35, 35.53], [2.0, 5.14, 35.53], [0.0, 0.92, 34.13], [4.0, 3.74, 34.07], [2.0, 5.14, 32.62], [2.0, 2.35, 32.6], [4.0, 3.77, 30.97], [4.0, 0.96, 31.29]], "largest_force_eV_per_A": 0.006}, "run_times": ["structure search with the learned potential PET-MAD and D3 (40 atoms): 152 s on 16 vCPUs (AMD EPYC).", "r²SCAN+rVV10 potentials and edges of a bulk crystal in our DFT code (2 atoms): 9 s on 16 vCPUs (Intel Xeon).", "HSE06 band edges of a bulk crystal in our DFT code (2 atoms): 11 s on 16 vCPUs (Intel Xeon).", "r²SCAN+rVV10 relaxation of a slab in our DFT code, 5 runs (16 to 40 atoms): 19 to 112 s each on 16 vCPUs (Intel Xeon).", "r²SCAN+rVV10 single point of a slab in our DFT code, 5 runs (16 to 40 atoms): 9 to 188 s each on 16 vCPUs (Intel Xeon)."]}